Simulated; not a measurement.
{"material": "P4₂/m PdS(110) on R-3m CuRhO₂(10-14)", "family": "junctions of semiconductors and insulators", "design": {"substrate": "CuRhO2", "film": "PdS", "fit": 1}, "method": "One abrupt interface between two stoichiometric slabs in vacuum, at 0 K, with the film strained to the substrate. Indices are on the axes of each space group's standard setting. Each crystal was relaxed beforehand in r²SCAN+rVV10 in VASP. The learned potential PET-MAD ranked its faces and endings, and with D3 chose the arrangement, and but for magnetic metals and some other magnets set the film's thinning and inner displacements and each slab's far face, which DFT holds as they are. r²SCAN+rVV10 in our DFT code (PAW, 480 eV, dipole correction) relaxed up to 6 Å on each side of the interface, and the same atoms of each slab alone, for up to three pairs of endings. The values are those of the pair with the highest work of separation less the cost of its two cuts, which is the potential's less what the bare slabs gain in DFT. That pair's bare substrate is then looked up in a table, made once beforehand, of the slabs that this library's calculations relaxed for the same cut of that face. The lowest in the same cell and on the same k-mesh is taken, unless one on another mesh, or in a smaller cell that tiles this one, is clearly lower. Any with more paired anions is passed over. The table's slab is run as it stands, in this cell and on this k-mesh, and here it's 0.27 J/m² lower than the search's own. So the work of separation, the substrate's bare levels and the dipole are that slab's. The bare film is the search's own, and may not be its lowest. The field that carries the joined cell's band edges to the interface is still fitted with the search's own slab. Band edges are those of the unstrained bulk crystals in HSE06, plus any spin–orbit shift, lined up by the atoms' potentials in each slab's middle, and followed to the interface along any field there. The spin–orbit shifts of PdS are HSE06's own, on that build. They're how far the whole zone's edges move, against the mean potential, when the coupling is turned on. The spin–orbit shifts of CuRhO₂ are from r²SCAN in VASP.", "check_against_measurements": {"summary": "The valence offsets were compared with published measurements on 103 pairs, whatever face was measured, and the conduction offsets on 40, many of them derived from measured gaps. They were 0.91 and 0.93 eV off (root mean square). Half of the valence offsets were within 0.38 eV, but 19 missed by over 1 eV, and the worst by 3.9 eV. Sorted afterwards, those with a face that is said to be made neutral by a partly filled plane, or with a warning of a field, did no better than predicting no change, and those with a gap of over 6 eV were about 1.2 eV off. The work and the dipole are unchecked. About a fifth of the library was added after this comparison: most of its magnets, ordered alloys and semimetals, every crystal of over 24 atoms, and those with Pr, Nd or a noble gas.", "properties": {"valence offset": {"bar": "missed, with a mean error in a change of 0.92 eV, against a bar of 0.35 and 1.76 for predicting no change", "least_change_taken_as_resolved": "0.95 eV"}, "conduction offset": {"bar": "missed, with a mean error in a change of 0.70 eV, against a bar of 0.35 and 1.42 for predicting no change", "least_change_taken_as_resolved": "0.95 eV"}}}, "known_limit": "Our DFT code often warns that a k-mesh, which is shifted off Γ, lacks the crystal's symmetry. For 107 bulk crystals with that warning, the HSE06 gaps were within 0.1 eV of VASP's. Its effect on the slabs is untested.", "warnings": ["Nothing tests how far the two crystals would react in time, or whether this interface could be grown. Other faces, endings or oxygen contents can give very different values."], "caution": "Some of these results are doubtful; see the notes after them.", "substrate": {"formula": "CuRhO2", "space_group": "R-3m", "lattice_lengths_A": [3.072, 3.072, 17.074], "face": "(10-14)", "cells_in_the_ending": 1, "outer_planes_before_relaxing": "O, CuRh at 1.3 Å, O at 2.3 Å, O at 2.6 Å", "on_the_relaxed_bare_face": "each element's outermost atom lies at a depth of 0.0 Å for O, 0.8 Å for Cu and 1.0 Å for Rh", "hse06_gap_eV": 2.27, "r2scan_rvv10_gap_without_spin_orbit_coupling_eV": 1.0, "spin_orbit_coupling_included": true, "bare_ionisation_energy_eV": 6.86, "bare_electron_affinity_eV": 4.59}, "film": {"formula": "PdS", "space_group": "P4_2/m", "lattice_lengths_A": [6.448, 6.448, 6.615], "face": "(110)", "cells_in_the_ending": 1, "outer_planes_before_relaxing": "PdS₂, Pd₂ at 1.2 Å, S₂ at 1.8 Å, Pd₂ at 2.3 Å (the cut goes through a plane of Pd₂S₄, and leaves it partly filled, with PdS₂)", "on_the_relaxed_bare_face": "each element's outermost atom lies at a depth of 0.0 Å for S and 0.4 Å for Pd", "note": "The lattice lengths are the unstrained crystal's, and the bare levels the strained film's.", "hse06_gap_eV": 0.86, "r2scan_rvv10_gap_without_spin_orbit_coupling_eV": 0.17, "spin_orbit_coupling_included": true, "bare_ionisation_energy_eV": 6.78, "bare_electron_affinity_eV": 5.92}, "fit": "1 cell of PdS(110) on 3 of CuRhO₂(10-14), with [001] along [20-2-1], in 61.8 Å² and 200 atoms; the film is strained by +1.4% and +1.1% in the plane and −1.2% along its normal", "values": {"valence_offset_eV": -0.03, "conduction_offset_eV": -1.44, "work_of_separation_J_per_m2": 0.55, "shortest_distance_across_A": 1.61, "interface_dipole_eV": -0.11, "alignment": "between types I and II, as the two valence edges are nearly level"}, "standard_errors": {"valence_offset_eV": 0.2, "conduction_offset_eV": 0.2, "interface_dipole_eV": 0.2}, "definitions": {"valence_offset_eV": "The film's valence edge less the substrate's.", "conduction_offset_eV": "The film's conduction edge less the substrate's.", "work_of_separation_J_per_m2": "The energy to part the interface into two relaxed slabs, with the film still strained.", "shortest_distance_across_A": "The shortest distance between an atom of the substrate and one of the film.", "interface_dipole_eV": "How far joining raises the film's levels against the substrate's, from where a common vacuum level puts them.", "standard_errors": "Rough allowances for tied endings, a field in a slab, charge in r²SCAN's bands or a semimetal's gap on the k-mesh. They aren't statistical, and leave out the method's own error."}, "search": ["the learned potential PET-MAD, with D3's dispersion, relaxed 32 placings, and has a work of separation of 0.76 J/m² for this one, against its own bare slabs", "CuRhO₂ ends, before relaxing and in one cell of its face, in O, CuRh at 1.3 Å, O at 2.3 Å, O at 2.6 Å", "PdS ends, before relaxing and in one cell of its face, in PdS₂, Pd₂ at 1.2 Å, S₂ at 1.8 Å, Pd₂ at 2.3 Å (the cut goes through a plane of Pd₂S₄, and leaves it partly filled, with PdS₂)"], "other_endings": [], "bonding": "shortest distance across 1.61 Å (S–O, the film's atom first); contacts within 1.17 times their covalent radii and 0.7 Å of both atoms' shortest: S–O 1.6 per nm² at 1.61 Å, Pd–O 1.6 per nm² at 1.97 Å, S–Cu 3.2 per nm² at 2.10–2.29 Å", "structure": {"cell_A": [[0.0, 6.706, 0.0], [-9.216, 0.0, 0.0], [0.0, 0.0, 60.48]], "symbols": "O Cu Rh O O Cu Rh O O Cu Rh O O Cu Rh O O Cu Rh O O Cu Rh O O Cu Rh O O Cu Rh O O Cu Rh O O Cu Rh O O Cu Rh O O Cu Rh O O Cu Rh O O Cu Rh O O Cu Rh O O Cu Rh O O Cu Rh O O Cu Rh O O Cu Rh O O Cu Rh O O Cu Rh O O Cu Rh O O Cu Rh O O Cu Rh O O Cu Rh O O Cu Rh O O Cu Rh O O Cu Rh O O Cu Rh O O Cu Rh O Pd S S Pd Pd S S Pd Pd S S Pd Pd S S Pd Pd S S Pd Pd S S Pd Pd S S Pd Pd S S Pd Pd S S Pd Pd S S Pd Pd S S Pd Pd S S Pd Pd S S Pd Pd S S Pd Pd S S Pd Pd S S Pd Pd S S Pd Pd S S Pd Pd S S Pd Pd S S Pd", "substrate_atoms": 120, "positions_from_the_learned_potential_A": [[-6.15, 3.31, 7.3], [-4.61, 1.1, 8.98], [-4.61, 3.41, 8.39], [-4.61, 6.05, 9.41], [-3.08, 3.78, 9.72], [-6.15, 2.24, 10.73], [-6.14, 5.55, 10.59], [-6.14, 0.63, 11.62], [-4.61, 5.11, 11.92], [-4.61, 3.56, 12.88], [-4.61, 0.21, 12.88], [-4.61, 2.01, 13.85], [-3.07, 6.52, 14.17], [-6.14, 4.97, 15.14], [-6.14, 1.62, 15.14], [-6.14, 3.42, 16.11], [-4.61, 1.22, 16.43], [-4.61, 6.38, 17.4], [-4.61, 3.02, 17.4], [-4.61, 4.83, 18.36], [-3.07, 2.63, 18.69], [-6.14, 1.08, 19.65], [-6.14, 4.43, 19.65], [-6.14, 6.23, 20.62], [-4.61, 4.04, 20.95], [-4.61, 2.48, 21.91], [-4.61, 5.84, 21.91], [-4.61, 0.93, 22.88], [-3.07, 5.44, 23.2], [-6.1, 3.89, 24.18], [-6.14, 0.54, 24.16], [-6.12, 2.33, 25.14], [-4.6, 0.15, 25.44], [-4.65, 5.26, 26.27], [-4.63, 1.91, 26.46], [-4.65, 3.74, 27.24], [-3.05, 1.7, 27.78], [-6.36, 6.36, 28.28], [-6.12, 3.98, 28.63], [-4.58, 3.95, 29.76], [-3.08, 3.31, 7.3], [-1.54, 1.1, 8.98], [-1.54, 3.41, 8.39], [-1.54, 6.05, 9.41], [-0.0, 3.78, 9.72], [-3.08, 2.24, 10.73], [-3.07, 5.55, 10.59], [-3.07, 0.63, 11.62], [-1.54, 5.11, 11.92], [-1.54, 3.56, 12.88], [-1.54, 0.21, 12.88], [-1.54, 2.01, 13.85], [-0.0, 6.52, 14.17], [-3.07, 4.97, 15.14], [-3.07, 1.62, 15.14], [-3.07, 3.42, 16.11], [-1.54, 1.22, 16.43], [-1.54, 6.38, 17.4], [-1.54, 3.02, 17.4], [-1.54, 4.83, 18.36], [-0.0, 2.63, 18.69], [-3.07, 1.08, 19.65], [-3.07, 4.43, 19.65], [-3.07, 6.23, 20.62], [-1.54, 4.04, 20.95], [-1.54, 2.48, 21.91], [-1.54, 5.84, 21.91], [-1.54, 0.93, 22.88], [-0.0, 5.44, 23.2], [-3.08, 3.9, 24.19], [-3.07, 0.55, 24.17], [-3.07, 2.36, 25.15], [-1.53, 0.16, 25.45], [-1.46, 5.28, 26.32], [-1.51, 1.95, 26.45], [-1.51, 3.76, 27.28], [-9.18, 1.45, 27.69], [-2.33, 0.7, 29.15], [-3.15, 3.67, 28.55], [-1.53, 3.68, 29.76], [-0.0, 3.31, 7.3], [-7.68, 1.1, 8.98], [-7.68, 3.41, 8.39], [-7.68, 6.05, 9.41], [-6.15, 3.78, 9.72], [-0.0, 2.24, 10.73], [-0.0, 5.55, 10.59], [-0.0, 0.63, 11.62], [-7.68, 5.11, 11.92], [-7.68, 3.56, 12.88], [-7.68, 0.21, 12.88], [-7.68, 2.01, 13.85], [-6.14, 6.52, 14.17], [-9.22, 4.97, 15.14], [-9.22, 1.62, 15.14], [-9.22, 3.42, 16.11], [-7.68, 1.22, 16.43], [-7.68, 6.38, 17.4], [-7.68, 3.02, 17.4], [-7.68, 4.83, 18.36], [-6.14, 2.63, 18.69], [-9.22, 1.08, 19.65], [-9.22, 4.43, 19.65], [-9.22, 6.23, 20.62], [-7.68, 4.04, 20.95], [-7.68, 2.48, 21.91], [-7.68, 5.84, 21.91], [-7.68, 0.93, 22.88], [-6.14, 5.44, 23.2], [-0.02, 3.9, 24.19], [-0.0, 0.55, 24.16], [-0.0, 2.34, 25.14], [-7.69, 0.14, 25.43], [-7.74, 5.27, 26.33], [-7.67, 1.9, 26.45], [-7.64, 3.71, 27.26], [-6.16, 1.38, 27.66], [-9.11, 6.43, 28.58], [-9.14, 3.87, 28.55], [-7.64, 3.64, 29.78], [-8.37, 2.3, 52.21], [-0.47, 0.71, 53.18], [-0.47, 3.89, 53.18], [-1.96, 2.3, 52.15], [-8.91, 5.66, 51.83], [-3.29, 4.11, 51.6], [-3.29, 0.5, 51.6], [-5.44, 0.71, 50.89], [-5.44, 3.88, 50.89], [-7.75, 0.59, 50.53], [-7.75, 4.02, 50.53], [-2.22, 5.66, 50.18], [-9.14, 2.3, 49.64], [-1.48, 3.86, 48.79], [-1.48, 0.75, 48.79], [-3.2, 2.31, 48.77], [-7.86, 5.65, 48.78], [-4.95, 0.79, 48.67], [-4.95, 3.82, 48.67], [-6.5, 2.3, 47.73], [-4.26, 5.66, 47.45], [-7.84, 4.11, 47.02], [-7.84, 0.49, 47.02], [-0.92, 0.63, 46.51], [-0.93, 3.98, 46.51], [-3.22, 0.5, 45.99], [-3.23, 4.12, 45.99], [-6.8, 5.66, 45.57], [-4.56, 2.31, 45.29], [-6.07, 3.83, 44.28], [-6.07, 0.78, 44.29], [-7.83, 2.31, 44.26], [-3.23, 5.66, 44.26], [-0.38, 0.78, 44.24], [-0.39, 3.83, 44.23], [-1.89, 2.3, 43.23], [-8.87, 5.66, 42.95], [-3.23, 4.11, 42.52], [-3.23, 0.49, 42.52], [-5.53, 0.63, 42.01], [-5.53, 3.98, 42.01], [-7.83, 0.5, 41.49], [-7.83, 4.12, 41.49], [-2.19, 5.66, 41.06], [-9.17, 2.31, 40.79], [-1.46, 3.83, 39.78], [-1.46, 0.78, 39.79], [-3.23, 2.31, 39.76], [-7.84, 5.66, 39.75], [-4.99, 0.78, 39.73], [-5.0, 3.83, 39.73], [-6.5, 2.3, 38.73], [-4.26, 5.66, 38.45], [-7.84, 4.11, 38.02], [-7.84, 0.49, 38.02], [-0.92, 0.63, 37.51], [-0.93, 3.98, 37.51], [-3.22, 0.5, 36.99], [-3.23, 4.12, 36.99], [-6.8, 5.66, 36.56], [-4.57, 2.3, 36.31], [-6.09, 3.81, 35.34], [-6.07, 0.78, 35.31], [-7.85, 2.28, 35.24], [-3.22, 5.66, 35.25], [-0.37, 0.73, 35.2], [-0.41, 3.8, 35.24], [-1.92, 2.26, 34.27], [-8.85, 5.58, 33.9], [-3.33, 4.03, 33.62], [-3.19, 0.48, 33.46], [-5.47, 0.47, 33.11], [-5.59, 3.93, 33.1], [-7.63, 0.3, 32.39], [-7.85, 3.92, 32.59], [-2.13, 5.44, 32.21], [-9.11, 2.04, 31.8], [-1.7, 3.38, 31.33], [-0.99, 0.17, 30.69], [-7.54, 5.32, 30.79]], "relaxed_positions_A": [[-6.15, 3.31, 7.3], [-4.61, 1.1, 8.98], [-4.61, 3.41, 8.39], [-4.61, 6.05, 9.41], [-3.08, 3.78, 9.72], [-6.15, 2.24, 10.73], [-6.14, 5.55, 10.59], [-6.14, 0.63, 11.62], [-4.61, 5.11, 11.92], [-4.61, 3.56, 12.88], [-4.61, 0.21, 12.88], [-4.61, 2.01, 13.85], [-3.07, 6.52, 14.17], [-6.14, 4.97, 15.14], [-6.14, 1.62, 15.14], [-6.14, 3.42, 16.11], [-4.61, 1.22, 16.43], [-4.61, 6.38, 17.4], [-4.61, 3.02, 17.4], [-4.61, 4.83, 18.36], [-3.07, 2.63, 18.69], [-6.14, 1.08, 19.65], [-6.14, 4.43, 19.65], [-6.14, 6.23, 20.62], [-4.61, 4.04, 20.95], [-4.61, 2.48, 21.91], [-4.61, 5.84, 21.91], [-4.61, 0.93, 22.88], [-3.07, 5.44, 23.2], [-6.12, 3.89, 24.19], [-6.14, 0.54, 24.16], [-6.13, 2.32, 25.14], [-4.6, 0.16, 25.44], [-4.65, 5.28, 26.26], [-4.63, 1.93, 26.45], [-4.66, 3.77, 27.22], [-3.05, 1.71, 27.78], [-6.37, 6.38, 28.34], [-6.14, 3.89, 28.63], [-4.59, 3.92, 29.76], [-3.08, 3.31, 7.3], [-1.54, 1.1, 8.98], [-1.54, 3.41, 8.39], [-1.54, 6.05, 9.41], [-0.0, 3.78, 9.72], [-3.08, 2.24, 10.73], [-3.07, 5.55, 10.59], [-3.07, 0.63, 11.62], [-1.54, 5.11, 11.92], [-1.54, 3.56, 12.88], [-1.54, 0.21, 12.88], [-1.54, 2.01, 13.85], [0.0, 6.52, 14.17], [-3.07, 4.97, 15.14], [-3.07, 1.62, 15.14], [-3.07, 3.42, 16.11], [-1.54, 1.22, 16.43], [-1.54, 6.38, 17.4], [-1.54, 3.02, 17.4], [-1.54, 4.83, 18.36], [0.0, 2.63, 18.69], [-3.07, 1.08, 19.65], [-3.07, 4.43, 19.65], [-3.07, 6.23, 20.62], [-1.54, 4.04, 20.95], [-1.54, 2.48, 21.91], [-1.54, 5.84, 21.91], [-1.54, 0.93, 22.88], [0.0, 5.44, 23.2], [-3.06, 3.9, 24.19], [-3.07, 0.55, 24.17], [-3.06, 2.35, 25.16], [-1.53, 0.18, 25.45], [-1.5, 5.29, 26.29], [-1.52, 1.98, 26.45], [-1.53, 3.79, 27.28], [-9.18, 1.66, 27.8], [-2.35, 0.69, 29.14], [-3.17, 3.63, 28.56], [-1.57, 3.53, 29.77], [-0.0, 3.31, 7.3], [-7.68, 1.1, 8.98], [-7.68, 3.41, 8.39], [-7.68, 6.05, 9.41], [-6.15, 3.78, 9.72], [-0.0, 2.24, 10.73], [-0.0, 5.55, 10.59], [-0.0, 0.63, 11.62], [-7.68, 5.11, 11.92], [-7.68, 3.56, 12.88], [-7.68, 0.21, 12.88], [-7.68, 2.01, 13.85], [-6.14, 6.52, 14.17], [-9.22, 4.97, 15.14], [-9.22, 1.62, 15.14], [-9.22, 3.42, 16.11], [-7.68, 1.22, 16.43], [-7.68, 6.38, 17.4], [-7.68, 3.02, 17.4], [-7.68, 4.83, 18.36], [-6.14, 2.63, 18.69], [-9.22, 1.08, 19.65], [-9.22, 4.43, 19.65], [-9.22, 6.23, 20.62], [-7.68, 4.04, 20.95], [-7.68, 2.48, 21.91], [-7.68, 5.84, 21.91], [-7.68, 0.93, 22.88], [-6.14, 5.44, 23.2], [-0.01, 3.9, 24.18], [0.0, 0.56, 24.17], [0.0, 2.35, 25.14], [-7.69, 0.16, 25.44], [-7.71, 5.3, 26.35], [-7.66, 1.94, 26.45], [-7.66, 3.76, 27.28], [-6.16, 1.44, 27.71], [-8.94, 6.58, 28.81], [-9.17, 3.67, 28.58], [-7.62, 3.47, 29.78], [-8.43, 2.18, 52.2], [-0.53, 0.59, 53.17], [-0.53, 3.78, 53.17], [-2.02, 2.19, 52.14], [-8.98, 5.54, 51.82], [-3.36, 3.99, 51.59], [-3.36, 0.38, 51.59], [-5.51, 0.6, 50.88], [-5.51, 3.76, 50.88], [-7.81, 0.47, 50.51], [-7.81, 3.9, 50.52], [-2.28, 5.54, 50.17], [-9.21, 2.18, 49.63], [-1.54, 3.74, 48.78], [-1.54, 0.63, 48.78], [-3.27, 2.19, 48.75], [-7.93, 5.54, 48.77], [-5.01, 0.67, 48.66], [-5.02, 3.7, 48.66], [-6.56, 2.18, 47.72], [-4.32, 5.54, 47.44], [-7.9, 3.99, 47.01], [-7.9, 0.37, 47.01], [-0.99, 0.52, 46.5], [-0.99, 3.86, 46.5], [-3.28, 0.38, 45.98], [-3.29, 4.0, 45.98], [-6.87, 5.54, 45.56], [-4.63, 2.19, 45.28], [-6.13, 3.72, 44.27], [-6.13, 0.67, 44.28], [-7.9, 2.19, 44.25], [-3.29, 5.54, 44.25], [-0.45, 0.66, 44.22], [-0.45, 3.71, 44.22], [-1.95, 2.18, 43.22], [-8.93, 5.54, 42.94], [-3.29, 3.99, 42.51], [-3.29, 0.37, 42.51], [-5.59, 0.52, 42.0], [-5.6, 3.86, 42.0], [-7.89, 0.38, 41.48], [-7.9, 4.0, 41.48], [-2.26, 5.54, 41.05], [-9.24, 2.19, 40.78], [-1.52, 3.72, 39.77], [-1.52, 0.67, 39.77], [-3.29, 2.19, 39.75], [-7.9, 5.54, 39.74], [-5.05, 0.66, 39.72], [-5.06, 3.71, 39.72], [-6.56, 2.18, 38.72], [-4.32, 5.54, 38.44], [-7.9, 3.99, 38.01], [-7.9, 0.37, 38.01], [-0.99, 0.52, 37.5], [-0.99, 3.86, 37.49], [-3.28, 0.38, 36.98], [-3.29, 4.0, 36.98], [-6.87, 5.54, 36.55], [-4.63, 2.18, 36.29], [-6.15, 3.68, 35.33], [-6.13, 0.66, 35.28], [-7.91, 2.16, 35.22], [-3.29, 5.53, 35.23], [-0.43, 0.6, 35.18], [-0.48, 3.68, 35.23], [-1.98, 2.13, 34.26], [-8.91, 5.46, 33.88], [-3.4, 3.91, 33.61], [-3.25, 0.36, 33.43], [-5.55, 0.39, 33.08], [-5.67, 3.77, 33.09], [-7.7, 0.15, 32.36], [-7.92, 3.78, 32.57], [-2.18, 5.28, 32.2], [-9.18, 1.89, 31.82], [-1.78, 3.2, 31.33], [-1.07, 0.02, 30.66], [-7.56, 5.18, 30.75]], "largest_force_eV_per_A": 0.074}, "notes_on_the_results": {"warnings": ["Alone, the slab of CuRhO₂ carries a field, by which its bare levels were moved 0.13 eV.", "Alone, the slab of CuRhO₂ has states deep in its gap, as a face that isn't fully reconstructed does. Its bare levels, the dipole and the work may therefore be far from a real surface's, and so may the line-up where the crystals hardly bond.", "PdS's bare levels, and so the dipole, are those of its partly filled plane, and may be far from a real surface's. So may the line-up, where the crystals hardly bond.", "In r²SCAN's narrower gaps the two crystals' bands overlap, so charge that passes between them may make the offsets too small.", "Alone, the slab of CuRhO₂ has rearranged, moving an atom of O by 2.4 Å. Its bare levels are that slab's, and the work is measured against it.", "The method joins the film to the table's slab again only where under 0.5 J/m² of work is left, so this joined cell is the search's own, and may not be the lowest. A lower one would have a higher work, and could have another line-up and dipole.", "The comparison with measurements had each search's own bare slabs and joined cell, so it doesn't test a work that is found this way.", "The comparison with measurements had no search of the whole zone, and took every spin–orbit shift from r²SCAN, so it doesn't test how the edges of PdS are found here."]}, "run_times": ["structure search with the learned potential PET-MAD and D3 (200 atoms): 493 s on 16 vCPUs (AMD EPYC).", "r²SCAN+rVV10 potentials and edges of a bulk crystal in our DFT code, 2 runs (4 to 16 atoms): 7 to 8 s each on 16 vCPUs (AMD EPYC, Intel Xeon).", "HSE06 band edges of a bulk crystal in our DFT code, 2 runs (4 to 16 atoms): 7 to 10 s each on 16 vCPUs (AMD EPYC).", "r²SCAN+rVV10 relaxation of a slab in our DFT code, 4 runs (80 to 200 atoms): 448 to 3,700 s each on 16 vCPUs (AMD EPYC, Intel Xeon).", "r²SCAN+rVV10 single point of a slab in our DFT code, 3 runs (80 to 200 atoms): 59 to 446 s each on 16 vCPUs (AMD EPYC, Intel Xeon).", "r²SCAN+rVV10 single point of the table's slab in our DFT code (120 atoms): 155 s on 16 vCPUs (Intel Xeon).", "HSE06 band edges of CuRhO₂, at listed points and over the zone, in our DFT code (4 atoms): 11 s on 16 vCPUs (AMD EPYC).", "HSE06 band edges of PdS, at listed points and over the zone, in our DFT code (16 atoms): 17 s on 16 vCPUs (AMD EPYC).", "HSE06 band edges of PdS over the zone, without and with spin–orbit coupling, each started from r²SCAN, in our DFT code (16 atoms): 140 s on 16 vCPUs (Intel Xeon)."]}